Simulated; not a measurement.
{"material": "amorphous As₂₇Ge₇Se₅₆.₁Te₉.₉", "family": "chalcogenide glasses", "design": {"Ge": 7, "As": 27, "Sb": 0, "Si": 0, "Ga": 0, "chalcogens": {"Se": 85, "Te": 15}}, "nominal_atomic_percent": {"As": 27, "Ge": 7, "Se": 56.1, "Te": 9.9}, "method": "One small cell of this glass, which a learned potential quenched from the melt. r²SCAN-D3 in the DFT code relaxed the atoms without spin, in a cell whose volume the potential had set, and HSE06 was run on the result. A gap lies between a cell's highest filled and lowest empty levels at Γ. The gap without tail states leaves about four orbitals per hundred atoms out of each band. The formation energy is from the elements' crystals, with no correction. The quench is many orders of magnitude faster than any real melt's, and the glass has no hydrogen or pores, so a deposited film may be denser or lighter. This composition may crystallise or unmix when it is really melted. In tests r²SCAN-D3 lowered the potential's resting cells by 20 to 75 meV/atom, so the potential's structures are approximate.", "check_against_measurements": "None of these values has been checked against measurements.", "atoms_in_the_cell": {"As": 22, "Ge": 5, "Se": 45, "Te": 8}, "shows_crystalline_order": false, "formation_energy_ev_per_atom": -0.04, "r2scan_gap_ev": 1.192, "r2scan_gap_without_tail_states_ev": 1.64, "hse06_gap_ev": 1.679, "hse06_gap_without_tail_states_ev": 2.166, "relaxation": {"converged": true, "steps": 15, "energy_change_ev": -1.635, "largest_force_left_ev_per_angstrom": 0.044}, "structure_from_the_learned_potential": {"cubic_cell_side_angstrom": 13.598, "positions_angstrom": {"As": [[11.44, 11.86, 11.599], [0.426, 11.574, 4.602], [6.36, 2.047, 2.053], [6.847, 6.877, 10.227], [4.034, 8.556, 7.04], [4.266, 5.208, 8.136], [3.483, 2.04, 7.71], [13.222, 8.155, 2.184], [9.407, 4.485, 9.497], [4.111, 4.942, 1.366], [10.918, 4.38, 6.35], [7.106, 4.827, 4.612], [7.895, 12.506, 8.705], [8.773, 2.644, 2.696], [0.549, 11.208, 0.995], [13.266, 9.383, 9.247], [0.914, 0.863, 13.228], [3.827, 9.099, 4.624], [6.393, 8.987, 12.726], [5.698, 6.809, 2.01], [11.381, 11.052, 6.612], [2.094, 1.518, 5.657]], "Ge": [[10.688, 1.23, 10.573], [13.488, 5.155, 1.237], [2.521, 13.542, 2.646], [13.341, 3.724, 4.375], [5.733, 11.318, 6.709]], "Se": [[2.776, 11.271, 1.997], [7.431, 5.752, 6.856], [1.81, 7.607, 6.97], [0.227, 0.087, 3.352], [4.723, 8.694, 0.919], [11.625, 4.885, 8.61], [8.166, 2.685, 5.004], [2.985, 1.367, 0.804], [12.112, 8.825, 7.2], [11.997, 2.866, 11.726], [12.18, 2.345, 5.907], [7.054, 0.64, 0.253], [6.027, 3.79, 0.431], [8.874, 5.812, 3.26], [7.618, 6.887, 12.53], [7.539, 10.275, 7.826], [9.152, 2.11, 8.978], [1.295, 6.436, 2.672], [13.456, 12.258, 6.842], [12.692, 3.125, 2.149], [12.491, 5.793, 5.157], [11.735, 8.254, 10.759], [9.683, 13.417, 12.185], [6.315, 12.166, 10.533], [2.109, 3.609, 4.466], [10.061, 0.593, 2.703], [8.247, 11.01, 1.881], [1.227, 12.187, 12.516], [5.195, 3.454, 6.782], [5.097, 8.446, 10.752], [1.583, 1.788, 11.097], [4.703, 6.879, 4.225], [3.606, 10.845, 7.664], [3.924, 0.439, 4.509], [5.759, 10.55, 4.464], [2.243, 3.935, 8.502], [11.656, 6.653, 1.094], [11.77, 10.817, 4.233], [12.054, 13.142, 9.63], [6.417, 13.553, 7.046], [3.258, 5.971, 12.95], [0.66, 8.971, 0.16], [2.964, 0.073, 10.251], [9.131, 7.345, 6.651], [1.287, 7.576, 9.262]], "Te": [[9.887, 9.959, 10.564], [1.046, 4.786, 12.527], [9.012, 8.145, 4.217], [5.337, 0.888, 10.759], [8.451, 12.602, 3.873], [6.084, 12.006, 0.939], [9.972, 4.359, 12.107], [5.596, 4.549, 10.318]]}}, "structure_relaxed_by_dft": {"cubic_cell_side_angstrom": 13.598, "positions_angstrom": {"As": [[11.647, 11.572, 11.711], [0.522, 11.605, 4.614], [6.563, 1.88, 1.605], [6.891, 6.771, 10.276], [3.778, 8.87, 6.959], [4.196, 5.353, 8.142], [3.77, 2.162, 7.629], [13.335, 8.34, 1.989], [9.41, 4.337, 9.901], [4.295, 4.807, 1.541], [10.913, 4.182, 6.735], [7.364, 4.962, 4.509], [7.692, 12.563, 8.654], [8.898, 2.532, 2.296], [0.786, 11.24, 0.749], [12.918, 9.204, 9.151], [1.107, 0.742, 13.138], [3.783, 9.124, 4.447], [6.559, 8.939, 12.802], [5.754, 6.779, 2.095], [11.405, 11.469, 6.599], [2.224, 1.539, 5.748]], "Ge": [[10.606, 0.92, 10.907], [13.374, 5.202, 1.402], [2.606, 13.591, 2.668], [13.282, 3.682, 4.654], [5.657, 11.516, 6.48]], "Se": [[2.878, 11.326, 1.999], [7.522, 5.52, 6.908], [1.589, 7.985, 6.608], [0.343, 0.094, 3.366], [4.747, 8.58, 0.882], [11.635, 4.553, 9.03], [8.249, 2.724, 4.606], [3.077, 1.371, 0.816], [11.748, 9.103, 7.064], [11.82, 2.524, 12.195], [12.215, 2.18, 6.117], [7.041, 0.625, 13.199], [6.283, 3.94, 0.419], [9.3, 6.003, 3.552], [7.715, 6.792, 12.556], [7.479, 10.399, 7.559], [8.987, 1.973, 9.509], [1.104, 6.525, 2.868], [0.075, 12.261, 6.909], [12.54, 3.239, 2.395], [12.448, 5.673, 5.6], [11.49, 7.886, 10.56], [9.717, 12.885, 12.395], [5.993, 12.022, 10.306], [2.039, 3.678, 4.669], [10.106, 0.493, 2.679], [8.093, 11.008, 1.489], [1.569, 12.154, 12.265], [5.013, 3.906, 6.411], [5.334, 8.588, 10.773], [1.768, 1.939, 11.083], [4.871, 7.023, 4.351], [3.478, 11.244, 7.387], [4.038, 0.642, 4.457], [5.562, 10.768, 4.241], [2.298, 3.884, 8.485], [11.705, 6.863, 1.014], [11.776, 11.182, 4.22], [12.167, 13.087, 9.846], [6.468, 0.106, 6.868], [3.167, 5.981, 13.373], [0.945, 8.986, 13.592], [2.499, 0.214, 9.638], [9.282, 7.165, 6.983], [0.898, 7.374, 8.748]], "Te": [[9.908, 9.864, 10.836], [1.092, 4.656, 12.767], [8.876, 8.22, 4.706], [4.793, 0.529, 10.926], [8.47, 12.39, 3.593], [5.972, 12.119, 0.613], [9.917, 4.159, 12.5], [5.455, 4.581, 10.341]]}}, "run_times": ["a learned potential's quench at 0.5 K/ps in LAMMPS, 4 melts to a run, 4 runs (399 to 401 atoms): 4,394 to 4,482 s each on 4 vCPUs (Intel Xeon).", "a learned potential's quench of 6 small cells in LAMMPS (82 atoms): 174 s on 4 vCPUs (Intel Xeon).", "r²SCAN-D3 relaxation, 6 runs (80 to 82 atoms): 172 to 511 s each on 16 vCPUs (AMD EPYC, Intel Xeon).", "r²SCAN-D3 single point, 6 runs (80 to 82 atoms): 11 to 19 s each on 16 vCPUs (AMD EPYC, Intel Xeon).", "HSE06 single point, 6 runs (80 to 82 atoms): 28 to 48 s each on 16 vCPUs (AMD EPYC, Intel Xeon)."]}